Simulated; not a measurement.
{"formula": "CeNiRuGe2", "space_group": "P4/nmm", "property": "magnetic ground state among collinear orders", "method": {"name": "r²SCAN", "program": "dft", "known_error": "On compounds of Ce, Yb and the actinides in our tests, it told rightly whether a magnet has a net moment or is an antiferromagnet in 29 of 41, and gave moments to 30 of 43 that have no magnetic order. Its competing phases and elements may have used any of our builds. Put on one zero, their energies agreed within 0.13 meV per atom in nine of ten, but about one magnetic run in fifty ended in another state."}, "notes": ["The moments are spins alone, and a site's is that within a sphere whose radius is about 0.4 of its atom's shortest bond.", "r²SCAN leaves the 4f electron of trivalent Ce at the Fermi level, which can make an insulator a metal. A partly filled 4f shell has several states in r²SCAN, and a calculation can end in one that is up to 0.1 eV per atom above the lowest.", "r²SCAN can give a metal moments that are too large, or that the real one lacks, and can choose the wrong order.", "The moment on Ce is the spin alone, without the orbital moment, which opposes the spin and is usually larger."], "caution": "Some of these results are doubtful; see the notes after them.", "values": {"magnetic_order": "antiferromagnetic", "kind_of_order_is_decided_in_this_method": true, "net_moment_μB_per_formula_unit": 0.0, "site_moments_μB": {"Ce": [0.76, -0.76], "Ni": [0.09, -0.09], "Ru": [0.07, -0.07]}, "list_of_orders": [{"order": "the ground state's order (spins opposed in none of the Ce–Ce pairs at 4.25 Å, half at 5.61 Å and none at 6.02 Å)", "energy_meV_per_magnetic_atom": -3.7}, {"order": "parallel spins", "energy_meV_per_magnetic_atom": 0}, {"order": "spins opposed in half of the Ce–Ce pairs at 4.25 Å, half at 5.61 Å and all at 6.02 Å", "energy_meV_per_magnetic_atom": 7.0}, {"order": "spins opposed in all of the Ce–Ce pairs at 4.25 Å, half at 5.61 Å and none at 6.02 Å", "energy_meV_per_magnetic_atom": 8.6}]}, "structure": {"origin_choice": 2, "cell": {"a": 4.255, "c": 9.467}, "sites": [["Ce", "2c", 0.25, 0.25, 0.25], ["Ni", "2c", 0.25, 0.25, 0.6173], ["Ru", "2a", 0.75, 0.25, 0], ["Ge", "2b", 0.75, 0.25, 0.5], ["Ge", "2c", 0.25, 0.25, 0.8692]], "relaxed_in": "r²SCAN", "starting_structure": "a guess, made by putting other elements into another crystal's structure, and relaxing or resizing it with learned potentials"}, "ground_state": {"method": "r²SCAN", "program": "dft", "energy_above_hull_meV_per_atom": 2}, "notes_on_the_results": {"notes": ["By their coarse meshes of k-points, the list's energies can be several meV off.", "Spins are parallel out to 4.25 Å, and opposed in half of the Ce–Ce pairs at 5.61 Å and in none at 6.02 Å. The spins form (001) layers 4.7 Å apart, two up and two down.", "This is the lowest state found from eight collinear starts. The list's distances and energies, per Ce, are from rougher runs with fewer k-points, on the structure relaxed from parallel spins. With the full k-points, and relaxed only where that promised a gain, this state lies 7.2 meV per Ce below parallel spins. Relaxing this order promised next to no gain, so its structure is the one to which the parallel start relaxed. The list leaves out further states, from +9.2 up."]}}